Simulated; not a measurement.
{"formula": "Sr2Nb2O7", "space_group": "Cmcm", "property": "elastic stiffness", "method": {"name": "r²SCAN, from the stresses under strains of about 1% with the atoms relaxed, at 0 K", "program": "dft", "known_error": "In our tests of r²SCAN on semiconductors and insulators without moments, the bulk modulus was typically 6% from the measured one (167 crystals), and the shear modulus 4%, mostly too high (57)."}, "notes": ["The constants are the independent ones, in Voigt's notation, with x along a and y in the plane of a and b.", "The first three moduli are a polycrystal's, as Hill's means of Reuss's and Voigt's bounds, and they give the sound speeds and the Debye temperature. The hydrostatic bulk modulus is a single crystal's, in the limit of zero pressure. The minimum conductivity is Cahill's estimate of what vibrations alone would carry in the same solid fully disordered, at high temperature, and isn't the crystal's.", "An elastically stable crystal can still have unstable vibrations.", "The remaining notes are on the crystal's structure and ground state.", "The gap in r²SCAN is typically 20 to 30% too narrow, by our tests."], "structure": {"cell": {"a": 3.968, "b": 27.192, "c": 5.706}, "sites": [["Sr", "4c", 0, 0.2881, 0.25], ["Sr", "4c", 0, 0.5528, 0.25], ["Nb", "4c", 0, 0.1608, 0.25], ["Nb", "4c", 0, 0.9444, 0.25], ["O", "4a", 0, 0, 0], ["O", "4c", 0, 0.4528, 0.25], ["O", "4c", 0, 0.6504, 0.25], ["O", "8f", 0, 0.0997, 0.0071], ["O", "8f", 0, 0.2072, 0.0117]], "relaxed_in": "r²SCAN", "starting_structure": "a guess, made by putting other elements into another crystal's structure, and relaxing or resizing it with learned potentials"}, "values": {"bulk_modulus_GPa": 131, "shear_modulus_GPa": 68.6, "young_modulus_GPa": 175, "poisson_ratio": 0.28, "elastically_stable": true, "elastic_constants_GPa": {"C11": 333, "C12": 73.9, "C13": 111, "C22": 172, "C23": 61.8, "C33": 247, "C44": 34.1, "C55": 102, "C66": 67.3}, "density_g_per_cm3": 5.1, "hydrostatic_bulk_modulus_GPa": 124, "bulk_modulus_bounds_GPa": [124, 138], "shear_modulus_bounds_GPa": [62.9, 74.3], "universal_anisotropy_index": 1.0, "bulk_over_shear_modulus": 1.91, "young_moduli_along_x_y_z_GPa": [269, 149, 201], "linear_compressibilities_along_x_y_z_per_TPa": [1.22, 4.43, 2.39], "longitudinal_sound_speed_km_per_s": 6.61, "transverse_sound_speed_km_per_s": 3.67, "mean_sound_speed_km_per_s": 4.08, "debye_temperature_K": 505, "minimum_lattice_thermal_conductivity_W_per_m_K": 1.3}, "measured": ["Measured on Sr2Nb2O7 (Cmc21): density 5.206 g/cm³ (from XRD lattice parameters).", "Measured on Sr2Nb2O7 (Cmc21): density 5.1 g/cm³ (X-ray density)."], "ground_state": {"method": "r²SCAN", "program": "dft", "energy_above_hull_meV_per_atom": 6, "magnetic_order": "none"}, "notes_on_the_results": {"notes": ["The remaining notes are on the crystal's structure and ground state.", "The crystal lies 6 meV per atom above another structure of this formula, in space group Pna2_1."]}, "run_times": {"this_property": ["r²SCAN relaxation in a fixed cell for the elastic constants, 7 runs (22 atoms, 80 k-points): from 20 s (3 steps) to 30 s (7 steps) on 16 vCPUs, summing to 3.0 min."]}}